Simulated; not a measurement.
{"series": "Ordered monolayers: R = undec-10-enyl; R–SH → RS* + ½ H₂", "what_changes": "the face", "about": "These values are gathered from the members' own records, and the series may have further members that aren't given here. A pair of members is compared in the methods that have both. The methods disagree on it if two put it in opposite orders, each by more than any stated margin, and it's otherwise too close to tell if one is within that margin. Signs are counted likewise. A percentage is null where the mean size is within the margin. Agreement between methods doesn't show that they're right.", "quantities": [{"quantity": "the energy of the equation, per molecule, in eV", "methods_and_checks": ["Plane-wave PAW DFT in VASP 6.6.1, at 0 K with no vibrations. rev-vdW-DF2 relaxed the structures, and r²SCAN+rVV10, optB88-vdW and BEEF-vdW are single points on those. Each member's value is that of its density nearest to close packing, of up to three, leaving out any so crowded that a sparser layer is over 0.1 eV lower per molecule and lower even per area, and if possible any with an unbound molecule. Its note gives that density, which also moves its values. These calculations missed our marks against measured monolayers, as their changes of work function are off by 69 to 87%, mostly too negative, and their energies are unchecked. A second, harder search of 55 random layers found a packing over 0.1 eV lower for 3 of them, by up to 0.3 eV (16%). It moved their changes of work function, which depend strongly on the packing, by about 0.14 eV (12%) on average, and by up to 1.6 eV."], "members": [{"member": "bare Ag(111)", "note": "At 4.63 molecules per nm².", "rev-vdW-DF2": -1.53, "r²SCAN+rVV10": -1.7, "optB88-vdW": -1.91, "BEEF-vdW": -0.9}, {"member": "bare Al(111)", "note": "At 4.84 molecules per nm². This slab is thin: in single points with six more planes, three layers bound 0.05 to 0.14 eV (3 to 4%) more weakly, and their changes of work function were up to 0.1 eV (8%) more negative.", "rev-vdW-DF2": -1.95, "r²SCAN+rVV10": -1.89, "optB88-vdW": -2.35, "BEEF-vdW": -1.54}, {"member": "bare Au(111)", "note": "At 4.58 molecules per nm².", "rev-vdW-DF2": -1.39, "r²SCAN+rVV10": -1.46, "optB88-vdW": -1.72, "BEEF-vdW": -0.75}, {"member": "bare Co(0001)", "note": "At 4.76 molecules per nm².", "rev-vdW-DF2": -2.53, "r²SCAN+rVV10": -2.54, "optB88-vdW": -2.82, "BEEF-vdW": -1.86}, {"member": "bare Cu(100)", "note": "At 4.51 molecules per nm².", "rev-vdW-DF2": -2.26, "r²SCAN+rVV10": -2.55, "optB88-vdW": -2.55, "BEEF-vdW": -1.73}, {"member": "bare Cu(111)", "note": "At 4.55 molecules per nm².", "rev-vdW-DF2": -1.93, "r²SCAN+rVV10": -2.14, "optB88-vdW": -2.28, "BEEF-vdW": -1.38}, {"member": "bare Ir(111)", "note": "At 4.49 molecules per nm². ", "rev-vdW-DF2": -2.57, "r²SCAN+rVV10": -2.74, "optB88-vdW": -2.83, "BEEF-vdW": -1.96}, {"member": "bare Mo(110)", "note": "At 4.77 molecules per nm².", "rev-vdW-DF2": -3.3, "r²SCAN+rVV10": -3.51, "optB88-vdW": -3.59, "BEEF-vdW": -2.84}, {"member": "bare Ni(111)", "note": "At 4.81 molecules per nm².", "rev-vdW-DF2": -2.45, "r²SCAN+rVV10": -2.62, "optB88-vdW": -2.75, "BEEF-vdW": -1.75}, {"member": "bare NiAl(110)", "note": "At 4.33 molecules per nm².", "rev-vdW-DF2": -1.93, "r²SCAN+rVV10": -2.01, "optB88-vdW": -2.27, "BEEF-vdW": -1.35}, {"member": "bare Rh(111)", "note": "At 4.60 molecules per nm².", "rev-vdW-DF2": -2.78, "r²SCAN+rVV10": -2.99, "optB88-vdW": -3.07, "BEEF-vdW": -2.15}, {"member": "bare Ru(0001)", "note": "At 4.54 molecules per nm².", "rev-vdW-DF2": -2.99, "r²SCAN+rVV10": -3.2, "optB88-vdW": -3.24, "BEEF-vdW": -2.31}, {"member": "bare RuAl(110)", "note": "At 5.32 molecules per nm².", "rev-vdW-DF2": -2.8, "r²SCAN+rVV10": -2.93, "optB88-vdW": -3.1, "BEEF-vdW": -2.18}, {"member": "bare Ta(110)", "note": "At 4.35 molecules per nm².", "rev-vdW-DF2": -3.59, "r²SCAN+rVV10": -3.88, "optB88-vdW": -3.84, "BEEF-vdW": -3.23}, {"member": "bare TiN(100)", "note": "At 4.48 molecules per nm².", "rev-vdW-DF2": -1.98, "r²SCAN+rVV10": -2.15, "optB88-vdW": -2.43, "BEEF-vdW": -1.58}, {"member": "bare W(110)", "note": "At 4.72 molecules per nm².", "rev-vdW-DF2": -3.24, "r²SCAN+rVV10": -3.44, "optB88-vdW": -3.5, "BEEF-vdW": -2.78}], "agreement": {"margin": 0.1, "all methods": {"on_each_member's_sign": {"agree": 16, "disagree": 0}, "on_each_pair's_order": {"agree": 107, "disagree": 2, "too_close_to_tell": 11}}, "r²SCAN+rVV10 against rev-vdW-DF2": {"on_each_member's_sign": {"agree": 16, "disagree": 0}, "on_each_pair's_order": {"agree": 108, "disagree": 0, "too_close_to_tell": 12}, "mean_difference": -0.158, "mean_absolute_difference_as_percent_of_the_mean_size": 6.8, "mean_absolute_difference_in_changes_between_members_as_percent_of_their_mean_size": 13.7}, "optB88-vdW against rev-vdW-DF2": {"on_each_member's_sign": {"agree": 16, "disagree": 0}, "on_each_pair's_order": {"agree": 109, "disagree": 0, "too_close_to_tell": 11}, "mean_difference": -0.314, "mean_absolute_difference_as_percent_of_the_mean_size": 12.8, "mean_absolute_difference_in_changes_between_members_as_percent_of_their_mean_size": 8.4}, "BEEF-vdW against rev-vdW-DF2": {"on_each_member's_sign": {"agree": 16, "disagree": 0}, "on_each_pair's_order": {"agree": 109, "disagree": 0, "too_close_to_tell": 11}, "mean_difference": 0.558, "mean_absolute_difference_as_percent_of_the_mean_size": 22.8, "mean_absolute_difference_in_changes_between_members_as_percent_of_their_mean_size": 16.7}}}, {"quantity": "the change of work function, in eV", "methods_and_checks": ["Plane-wave PAW DFT in VASP 6.6.1, at 0 K with no vibrations. rev-vdW-DF2 relaxed the structures, and r²SCAN+rVV10, optB88-vdW and BEEF-vdW are single points on those. Each member's value is that of its density nearest to close packing, of up to three, leaving out any so crowded that a sparser layer is over 0.1 eV lower per molecule and lower even per area, and if possible any with an unbound molecule. Its note gives that density, which also moves its values. These calculations missed our marks against measured monolayers, as their changes of work function are off by 69 to 87%, mostly too negative, and their energies are unchecked. A second, harder search of 55 random layers found a packing over 0.1 eV lower for 3 of them, by up to 0.3 eV (16%). It moved their changes of work function, which depend strongly on the packing, by about 0.14 eV (12%) on average, and by up to 1.6 eV."], "members": [{"member": "bare Ag(111)", "note": "At 4.63 molecules per nm².", "rev-vdW-DF2": -0.22, "r²SCAN+rVV10": -0.12, "optB88-vdW": -0.23, "BEEF-vdW": 0.0}, {"member": "bare Al(111)", "note": "At 4.84 molecules per nm². This slab is thin: in single points with six more planes, three layers bound 0.05 to 0.14 eV (3 to 4%) more weakly, and their changes of work function were up to 0.1 eV (8%) more negative.", "rev-vdW-DF2": -0.64, "r²SCAN+rVV10": -0.72, "optB88-vdW": -0.59, "BEEF-vdW": -0.56}, {"member": "bare Au(111)", "note": "At 4.58 molecules per nm².", "rev-vdW-DF2": -1.24, "r²SCAN+rVV10": -1.13, "optB88-vdW": -1.21, "BEEF-vdW": -1.02}, {"member": "bare Co(0001)", "note": "At 4.76 molecules per nm².", "rev-vdW-DF2": -1.49, "r²SCAN+rVV10": -1.53, "optB88-vdW": -1.44, "BEEF-vdW": -1.3}, {"member": "bare Cu(100)", "note": "At 4.51 molecules per nm².", "rev-vdW-DF2": -1.56, "r²SCAN+rVV10": -1.6, "optB88-vdW": -1.52, "BEEF-vdW": -1.39}, {"member": "bare Cu(111)", "note": "At 4.55 molecules per nm².", "rev-vdW-DF2": -0.78, "r²SCAN+rVV10": -0.78, "optB88-vdW": -0.73, "BEEF-vdW": -0.61}, {"member": "bare Ir(111)", "note": "At 4.49 molecules per nm². ", "rev-vdW-DF2": -1.8, "r²SCAN+rVV10": -1.76, "optB88-vdW": -1.75, "BEEF-vdW": -1.63}, {"member": "bare Mo(110)", "note": "At 4.77 molecules per nm².", "rev-vdW-DF2": -1.7, "r²SCAN+rVV10": -1.76, "optB88-vdW": -1.65, "BEEF-vdW": -1.53}, {"member": "bare Ni(111)", "note": "At 4.81 molecules per nm².", "rev-vdW-DF2": -1.76, "r²SCAN+rVV10": -1.66, "optB88-vdW": -1.72, "BEEF-vdW": -1.58}, {"member": "bare NiAl(110)", "note": "At 4.33 molecules per nm².", "rev-vdW-DF2": -0.96, "r²SCAN+rVV10": -1.07, "optB88-vdW": -0.94, "BEEF-vdW": -0.88}, {"member": "bare Rh(111)", "note": "At 4.60 molecules per nm².", "rev-vdW-DF2": -1.42, "r²SCAN+rVV10": -1.35, "optB88-vdW": -1.38, "BEEF-vdW": -1.22}, {"member": "bare Ru(0001)", "note": "At 4.54 molecules per nm².", "rev-vdW-DF2": -1.68, "r²SCAN+rVV10": -1.65, "optB88-vdW": -1.64, "BEEF-vdW": -1.49}, {"member": "bare RuAl(110)", "note": "At 5.32 molecules per nm².", "rev-vdW-DF2": -1.09, "r²SCAN+rVV10": -1.08, "optB88-vdW": -1.05, "BEEF-vdW": -0.95}, {"member": "bare Ta(110)", "note": "At 4.35 molecules per nm².", "rev-vdW-DF2": -2.08, "r²SCAN+rVV10": -2.24, "optB88-vdW": -2.04, "BEEF-vdW": -2.0}, {"member": "bare TiN(100)", "note": "At 4.48 molecules per nm².", "rev-vdW-DF2": 1.48, "r²SCAN+rVV10": 1.72, "optB88-vdW": 1.52, "BEEF-vdW": 1.62}, {"member": "bare W(110)", "note": "At 4.72 molecules per nm².", "rev-vdW-DF2": -1.89, "r²SCAN+rVV10": -2.0, "optB88-vdW": -1.85, "BEEF-vdW": -1.78}], "agreement": {"margin": 0.3, "all methods": {"on_each_member's_sign": {"agree": 15, "disagree": 0, "too_close_to_tell": 1}, "on_each_pair's_order": {"agree": 85, "disagree": 0, "too_close_to_tell": 35}}, "r²SCAN+rVV10 against rev-vdW-DF2": {"on_each_member's_sign": {"agree": 15, "disagree": 0, "too_close_to_tell": 1}, "on_each_pair's_order": {"agree": 85, "disagree": 0, "too_close_to_tell": 35}, "mean_difference": 0.00625, "mean_absolute_difference_as_percent_of_the_mean_size": 6.0, "mean_absolute_difference_in_changes_between_members_as_percent_of_their_mean_size": 13.5}, "optB88-vdW against rev-vdW-DF2": {"on_each_member's_sign": {"agree": 15, "disagree": 0, "too_close_to_tell": 1}, "on_each_pair's_order": {"agree": 89, "disagree": 0, "too_close_to_tell": 31}, "mean_difference": 0.0381, "mean_absolute_difference_as_percent_of_the_mean_size": 2.9, "mean_absolute_difference_in_changes_between_members_as_percent_of_their_mean_size": 1.6}, "BEEF-vdW against rev-vdW-DF2": {"on_each_member's_sign": {"agree": 15, "disagree": 0, "too_close_to_tell": 1}, "on_each_pair's_order": {"agree": 88, "disagree": 0, "too_close_to_tell": 32}, "mean_difference": 0.157, "mean_absolute_difference_as_percent_of_the_mean_size": 11.5, "mean_absolute_difference_in_changes_between_members_as_percent_of_their_mean_size": 6.2}}}]}